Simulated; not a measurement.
{"material": "P4/nmm LaCuOSe(102) on Pbca PdS₂(001)", "family": "junctions of semiconductors and insulators", "design": {"substrate": "PdS2", "film": "LaCuOSe", "fit": 1}, "method": "One abrupt interface between two stoichiometric slabs in vacuum, at 0 K, with the film strained to the substrate. Indices are on the axes of each space group's standard setting. Each crystal was relaxed beforehand in r²SCAN+rVV10 in VASP. The learned potential PET-MAD ranked its faces and endings, and with D3 chose the arrangement, and but for magnetic metals and some other magnets set the film's thinning and inner displacements and each slab's far face, which DFT holds as they are. r²SCAN+rVV10 in our DFT code (PAW, 480 eV, dipole correction) relaxed up to 6 Å on each side of the interface, and the same atoms of each slab alone, for up to three pairs of endings. The values are those of the pair with the highest work of separation less the cost of its two cuts, which is the potential's less what the bare slabs gain in DFT. Band edges are those of the unstrained bulk crystals in HSE06, plus any spin–orbit shift from r²SCAN in VASP, lined up by the atoms' potentials in each slab's middle, and followed to the interface along any field there.", "check_against_measurements": {"summary": "The valence offsets were compared with published measurements on 103 pairs, whatever face was measured, and the conduction offsets on 40, many of them derived from measured gaps. They were 0.91 and 0.93 eV off (root mean square). Half of the valence offsets were within 0.38 eV, but 19 missed by over 1 eV, and the worst by 3.9 eV. Sorted afterwards, those with a face that is said to be made neutral by a partly filled plane, or with a warning of a field, did no better than predicting no change, and those with a gap of over 6 eV were about 1.2 eV off. The work and the dipole are unchecked. About a fifth of the library was added after this comparison: most of its magnets, ordered alloys and semimetals, every crystal of over 24 atoms, and those with Pr, Nd or a noble gas.", "properties": {"valence offset": {"bar": "missed, with a mean error in a change of 0.92 eV, against a bar of 0.35 and 1.76 for predicting no change", "least_change_taken_as_resolved": "0.95 eV"}, "conduction offset": {"bar": "missed, with a mean error in a change of 0.70 eV, against a bar of 0.35 and 1.42 for predicting no change", "least_change_taken_as_resolved": "0.95 eV"}}}, "warnings": ["Nothing tests how far the two crystals would react in time, or whether this interface could be grown. Other faces, endings or oxygen contents can give very different values."], "caution": "Some of these results are doubtful; see the notes after them.", "substrate": {"formula": "PdS2", "space_group": "Pbca", "lattice_lengths_A": [5.48, 5.559, 7.543], "face": "(001)", "cells_in_the_ending": 1, "outer_planes_before_relaxing": "S₂, Pd₂ at 0.6 Å, S₂ at 1.2 Å", "on_the_relaxed_bare_face": "each element's outermost atom lies at a depth of 0.0 Å for S and 0.7 Å for Pd", "hse06_gap_eV": 0.91, "r2scan_rvv10_gap_without_spin_orbit_coupling_eV": 0.12, "spin_orbit_coupling_included": true, "bare_ionisation_energy_eV": 5.36, "bare_electron_affinity_eV": 4.45}, "film": {"formula": "LaCuOSe", "space_group": "P4/nmm", "lattice_lengths_A": [4.043, 4.043, 8.748], "face": "(102)", "cells_in_the_ending": 1, "outer_planes_before_relaxing": "CuO, LaSe at 0.6 Å, LaSe at 0.9 Å, CuO at 1.5 Å", "on_the_relaxed_bare_face": "each element's outermost atom lies at a depth of 0.0 Å for O, 0.4 Å for Se, 0.6 Å for Cu and 0.8 Å for La", "note": "The lattice lengths are the unstrained crystal's, and the bare levels the strained film's.", "hse06_gap_eV": 2.62, "r2scan_rvv10_gap_without_spin_orbit_coupling_eV": 1.82, "spin_orbit_coupling_included": true, "bare_ionisation_energy_eV": 4.5, "bare_electron_affinity_eV": 1.88}, "fit": "2 cells of LaCuOSe(102) on 3 of PdS₂(001), with [010] along [110], in 91.4 Å² and 220 atoms; the film is strained by −1.5% and −3.7% in the plane and +2.4% along its normal", "values": {"valence_offset_eV": 0.08, "conduction_offset_eV": 1.8, "work_of_separation_J_per_m2": 0.63, "shortest_distance_across_A": 2.42, "interface_dipole_eV": -0.78, "alignment": "between types I and II, as the two valence edges are nearly level"}, "standard_errors": {}, "definitions": {"valence_offset_eV": "The film's valence edge less the substrate's.", "conduction_offset_eV": "The film's conduction edge less the substrate's.", "work_of_separation_J_per_m2": "The energy to part the interface into two relaxed slabs, with the film still strained.", "shortest_distance_across_A": "The shortest distance between an atom of the substrate and one of the film.", "interface_dipole_eV": "How far joining raises the film's levels against the substrate's, from where a common vacuum level puts them."}, "search": ["the learned potential PET-MAD, with D3's dispersion, relaxed 32 placings, and has a work of separation of 0.75 J/m² for this one", "PdS₂ ends, before relaxing and in one cell of its face, in S₂, Pd₂ at 0.6 Å, S₂ at 1.2 Å", "LaCuOSe ends, before relaxing and in one cell of its face, in CuO, LaSe at 0.6 Å, LaSe at 0.9 Å, CuO at 1.5 Å"], "other_endings": [], "bonding": "shortest distance across 2.42 Å (Cu–S, the film's atom first); contacts within 1.17 times their covalent radii and 0.7 Å of both atoms' shortest: Cu–S 1.1 per nm² at 2.42 Å, Cu–Pd 1.1 per nm² at 3.04 Å, La–S 5.5 per nm² at 3.12–3.52 Å", "structure": {"cell_A": [[5.48, 5.559, 0.0], [-10.96, 5.559, 0.0], [0.0, 0.0, 56.0]], "symbols": "S S Pd Pd S S S S Pd Pd S S S S Pd Pd S S S S Pd Pd S S S S Pd Pd S S S S Pd Pd S S S S Pd Pd S S S S Pd Pd S S S S Pd Pd S S S S Pd Pd S S S S Pd Pd S S S S Pd Pd S S S S Pd Pd S S S S Pd Pd S S S S Pd Pd S S S S Pd Pd S S S S Pd Pd S S S S Pd Pd S S Cu O Se La La Se Cu O Cu O Se La La Se Cu O Cu O Se La La Se Cu O Cu O Se La La Se Cu O Cu O Se La La Se Cu O Cu O Se La La Se Cu O Cu O Se La La Se Cu O Cu O Se La La Se Cu O Cu O Se La La Se Cu O Cu O Se La La Se Cu O Cu O Se La La Se Cu O Cu O Se La La Se Cu O Cu O Se La La Se Cu O Cu O Se La La Se Cu O", "substrate_atoms": 108, "positions_from_the_learned_potential_A": [[-6.05, 4.93, 7.06], [-2.17, 7.71, 7.06], [-2.73, 5.54, 7.71], [-5.49, 8.32, 7.71], [-4.9, 6.16, 8.29], [-3.32, 8.94, 8.29], [-2.16, 6.17, 10.8], [-6.06, 3.39, 10.8], [-5.48, 5.56, 11.41], [-2.74, 8.34, 11.41], [-8.79, 4.95, 12.03], [-4.91, 7.73, 12.03], [-6.05, 4.95, 14.57], [-2.17, 7.73, 14.57], [-2.74, 5.56, 15.18], [-5.48, 8.34, 15.18], [-4.91, 6.17, 15.8], [-3.31, 8.95, 15.8], [-2.17, 6.17, 18.34], [-6.05, 3.39, 18.34], [-5.48, 5.56, 18.95], [-2.74, 8.34, 18.95], [-8.79, 4.95, 19.57], [-4.91, 7.73, 19.57], [-6.05, 4.95, 22.11], [-2.17, 7.73, 22.11], [-2.74, 5.56, 22.71], [-5.48, 8.34, 22.72], [-4.9, 6.17, 23.34], [-3.31, 8.95, 23.35], [-2.2, 6.27, 26.0], [-6.08, 3.51, 25.99], [-5.48, 5.64, 26.7], [-2.76, 8.43, 26.63], [-8.82, 5.08, 27.12], [-4.92, 7.85, 27.23], [-6.05, 10.48, 7.06], [-7.65, 7.71, 7.06], [-8.21, 5.54, 7.71], [-0.01, 2.76, 7.71], [0.58, 0.6, 8.29], [2.16, 3.38, 8.29], [-7.64, 6.17, 10.8], [-6.06, 8.95, 10.8], [0.0, 0.0, 11.41], [2.74, 2.78, 11.41], [2.17, 4.95, 12.03], [0.57, 2.17, 12.03], [-6.05, 10.51, 14.57], [-7.65, 7.73, 14.57], [-8.22, 5.56, 15.18], [0.0, 2.78, 15.18], [0.57, 0.61, 15.8], [2.17, 3.39, 15.8], [-7.65, 6.17, 18.34], [-6.05, 8.95, 18.34], [0.0, 0.0, 18.95], [2.74, 2.78, 18.95], [2.17, 4.95, 19.57], [0.57, 2.17, 19.57], [-6.05, 10.51, 22.11], [-7.65, 7.73, 22.11], [-8.22, 5.56, 22.72], [0.0, 2.78, 22.71], [0.59, 0.62, 23.33], [2.16, 3.4, 23.33], [-7.59, 6.23, 25.89], [-6.01, 9.0, 25.86], [0.01, 0.08, 26.38], [2.76, 2.85, 26.39], [2.17, 5.01, 26.93], [0.58, 2.24, 26.97], [-0.57, 4.93, 7.06], [-2.17, 2.15, 7.06], [2.75, 5.54, 7.71], [-0.01, 8.32, 7.71], [0.58, 6.16, 8.29], [-3.32, 3.38, 8.29], [3.32, 6.17, 10.8], [-0.58, 3.39, 10.8], [0.0, 5.56, 11.41], [-2.74, 2.78, 11.41], [-3.31, 4.95, 12.03], [0.57, 7.73, 12.03], [-0.57, 4.95, 14.57], [-2.17, 2.17, 14.57], [2.74, 5.56, 15.18], [0.0, 8.34, 15.18], [0.57, 6.17, 15.8], [-3.31, 3.39, 15.8], [3.31, 6.17, 18.34], [-0.57, 3.39, 18.34], [0.0, 5.56, 18.95], [-2.74, 2.78, 18.95], [-3.31, 4.95, 19.57], [0.57, 7.73, 19.57], [-0.57, 4.95, 22.11], [-2.17, 2.17, 22.11], [2.74, 5.56, 22.71], [-0.0, 8.34, 22.71], [0.58, 6.18, 23.34], [-3.32, 3.4, 23.33], [3.33, 6.27, 25.76], [-0.62, 3.48, 25.8], [-0.02, 5.64, 26.43], [-2.74, 2.85, 26.48], [-3.3, 4.98, 27.22], [0.59, 7.76, 27.1], [1.72, 5.79, 48.34], [-7.98, 4.47, 48.94], [3.36, 4.11, 48.55], [-0.94, 8.47, 48.18], [-4.53, 9.31, 48.14], [-0.55, 5.3, 48.07], [1.31, 3.42, 47.35], [-2.97, 7.74, 47.37], [3.5, 4.01, 46.05], [-0.63, 8.15, 45.9], [-8.55, 5.04, 45.45], [0.97, 6.54, 45.24], [-2.67, 7.43, 45.01], [1.39, 3.35, 44.87], [-7.91, 7.16, 44.36], [-1.07, 5.82, 44.38], [-8.32, 4.88, 42.95], [1.28, 6.22, 42.91], [-1.16, 8.68, 42.41], [2.87, 4.63, 42.22], [-0.76, 5.48, 42.04], [-7.69, 7.0, 41.85], [-3.27, 8.03, 41.32], [0.83, 3.89, 41.35], [-0.95, 8.51, 39.91], [3.17, 4.3, 39.87], [0.73, 6.76, 39.37], [-8.94, 5.49, 39.18], [1.14, 3.56, 39.0], [-3.05, 7.85, 38.81], [-1.37, 6.11, 38.28], [-8.24, 7.53, 38.31], [0.94, 6.59, 36.87], [-8.64, 5.16, 36.83], [2.62, 4.84, 36.33], [-1.57, 9.12, 36.14], [-7.93, 7.2, 35.96], [-1.16, 5.93, 35.77], [0.52, 4.18, 35.24], [-3.6, 8.39, 35.27], [2.83, 4.69, 33.82], [-1.25, 8.79, 33.81], [-6.46, 8.5, 33.37], [0.32, 7.21, 33.08], [-3.3, 8.08, 32.92], [0.72, 4.03, 32.74], [-8.55, 7.83, 32.2], [-1.71, 6.49, 32.21], [-9.05, 5.58, 30.82], [0.61, 6.91, 30.74], [-7.39, 3.75, 30.2], [2.21, 5.34, 30.01], [-1.39, 6.16, 29.84], [-8.37, 7.73, 29.76], [-4.13, 8.69, 29.31], [0.18, 4.6, 29.25], [-1.02, 3.01, 48.34], [-5.24, 7.25, 48.94], [0.62, 1.34, 48.55], [-3.68, 5.69, 48.18], [-7.27, 6.53, 48.14], [-3.29, 2.52, 48.07], [4.05, 6.2, 47.35], [-5.71, 4.96, 47.37], [0.76, 1.23, 46.05], [-3.37, 5.37, 45.9], [-5.81, 7.82, 45.45], [-1.77, 3.76, 45.24], [-5.41, 4.65, 45.01], [4.13, 6.13, 44.87], [-5.17, 9.94, 44.36], [-3.81, 3.04, 44.38], [-5.58, 7.66, 42.95], [-1.46, 3.44, 42.91], [-3.9, 5.9, 42.41], [0.13, 1.85, 42.22], [-3.5, 2.71, 42.04], [-4.95, 9.78, 41.85], [-6.01, 5.25, 41.32], [-1.91, 1.11, 41.35], [-3.69, 5.74, 39.91], [0.43, 1.52, 39.87], [-2.01, 3.98, 39.37], [-6.2, 8.27, 39.18], [3.88, 6.34, 39.0], [-5.79, 5.08, 38.81], [-4.11, 3.33, 38.28], [-5.5, 10.31, 38.31], [-1.8, 3.81, 36.87], [-5.9, 7.94, 36.83], [-0.12, 2.06, 36.33], [-4.3, 6.34, 36.14], [-5.19, 9.98, 35.96], [-3.9, 3.15, 35.77], [-2.22, 1.41, 35.24], [-6.34, 5.61, 35.27], [0.1, 1.9, 33.82], [-3.99, 6.01, 33.82], [-9.19, 5.71, 33.34], [-2.41, 4.44, 33.07], [-6.05, 5.3, 32.94], [-2.02, 1.26, 32.75], [-5.81, 10.63, 32.2], [-4.45, 3.7, 32.24], [-6.29, 8.38, 30.88], [-2.12, 4.15, 30.73], [-4.57, 6.57, 30.4], [-0.53, 2.55, 29.96], [-4.15, 3.39, 29.91], [-5.68, 10.51, 29.76], [-6.75, 5.98, 29.71], [-2.55, 1.81, 29.27]], "relaxed_positions_A": [[-6.05, 4.93, 7.06], [-2.17, 7.71, 7.06], [-2.73, 5.54, 7.71], [-5.49, 8.32, 7.71], [-4.9, 6.16, 8.29], [-3.32, 8.94, 8.29], [-2.16, 6.17, 10.8], [-6.06, 3.39, 10.8], [-5.48, 5.56, 11.41], [-2.74, 8.34, 11.41], [-8.79, 4.95, 12.03], [-4.91, 7.73, 12.03], [-6.05, 4.95, 14.57], [-2.17, 7.73, 14.57], [-2.74, 5.56, 15.18], [-5.48, 8.34, 15.18], [-4.91, 6.17, 15.8], [-3.31, 8.95, 15.8], [-2.17, 6.17, 18.34], [-6.05, 3.39, 18.34], [-5.48, 5.56, 18.95], [-2.74, 8.34, 18.95], [-8.79, 4.95, 19.57], [-4.91, 7.73, 19.57], [-6.05, 4.95, 22.11], [-2.17, 7.73, 22.11], [-2.74, 5.56, 22.72], [-5.48, 8.34, 22.74], [-4.9, 6.17, 23.36], [-3.31, 8.95, 23.35], [-2.21, 6.29, 25.95], [-6.11, 3.51, 25.96], [-5.49, 5.65, 26.64], [-2.78, 8.44, 26.6], [-8.83, 5.08, 27.11], [-4.96, 7.86, 27.25], [-6.05, 10.48, 7.06], [-7.65, 7.71, 7.06], [-8.21, 5.54, 7.71], [-0.01, 2.76, 7.71], [0.58, 0.6, 8.29], [2.16, 3.38, 8.29], [-7.64, 6.17, 10.8], [-6.06, 8.95, 10.8], [0.0, 0.0, 11.41], [2.74, 2.78, 11.41], [2.17, 4.95, 12.03], [0.57, 2.17, 12.03], [-6.05, 10.51, 14.57], [-7.65, 7.73, 14.57], [-8.22, 5.56, 15.18], [0.0, 2.78, 15.18], [0.57, 0.61, 15.8], [2.17, 3.39, 15.8], [-7.65, 6.17, 18.34], [-6.05, 8.95, 18.34], [0.0, 0.0, 18.95], [2.74, 2.78, 18.95], [2.17, 4.95, 19.57], [0.57, 2.17, 19.57], [-6.05, 10.51, 22.11], [-7.65, 7.73, 22.11], [-8.22, 5.56, 22.73], [0.0, 2.78, 22.72], [0.58, 0.62, 23.34], [2.16, 3.4, 23.34], [-7.61, 6.24, 25.85], [-6.03, 9.01, 25.83], [-0.01, 0.08, 26.37], [2.74, 2.86, 26.39], [2.16, 5.02, 26.95], [0.55, 2.25, 26.97], [-0.57, 4.93, 7.06], [-2.17, 2.15, 7.06], [2.75, 5.54, 7.71], [-0.01, 8.32, 7.71], [0.58, 6.16, 8.29], [-3.32, 3.38, 8.29], [3.32, 6.17, 10.8], [-0.58, 3.39, 10.8], [0.0, 5.56, 11.41], [-2.74, 2.78, 11.41], [-3.31, 4.95, 12.03], [0.57, 7.73, 12.03], [-0.57, 4.95, 14.57], [-2.17, 2.17, 14.57], [2.74, 5.56, 15.18], [0.0, 8.34, 15.18], [0.57, 6.17, 15.8], [-3.31, 3.39, 15.8], [3.31, 6.17, 18.34], [-0.57, 3.39, 18.34], [0.0, 5.56, 18.95], [-2.74, 2.78, 18.95], [-3.31, 4.95, 19.57], [0.57, 7.73, 19.57], [-0.57, 4.95, 22.11], [-2.17, 2.17, 22.11], [2.74, 5.56, 22.73], [0.0, 8.34, 22.72], [0.57, 6.18, 23.34], [-3.32, 3.4, 23.34], [3.31, 6.27, 25.75], [-0.63, 3.49, 25.77], [-0.03, 5.64, 26.42], [-2.76, 2.86, 26.45], [-3.31, 4.99, 27.19], [0.56, 7.78, 27.09], [1.74, 5.78, 48.37], [-7.97, 4.46, 48.96], [3.37, 4.1, 48.57], [-0.93, 8.46, 48.2], [-4.52, 9.3, 48.16], [-0.54, 5.28, 48.09], [1.32, 3.41, 47.37], [-2.96, 7.72, 47.4], [3.51, 4.0, 46.07], [-0.62, 8.14, 45.93], [-8.53, 5.03, 45.48], [0.98, 6.53, 45.26], [-2.66, 7.41, 45.03], [1.4, 3.34, 44.9], [-7.9, 7.15, 44.38], [-1.06, 5.81, 44.4], [-8.31, 4.86, 42.97], [1.29, 6.21, 42.93], [-1.15, 8.67, 42.44], [2.88, 4.61, 42.24], [-0.75, 5.47, 42.06], [-7.68, 6.98, 41.88], [-3.26, 8.01, 41.35], [0.84, 3.88, 41.38], [-0.94, 8.5, 39.93], [3.18, 4.29, 39.89], [0.74, 6.75, 39.4], [-8.93, 5.47, 39.21], [1.15, 3.55, 39.03], [-3.04, 7.84, 38.84], [-1.36, 6.09, 38.31], [-8.22, 7.52, 38.34], [0.95, 6.58, 36.89], [-8.62, 5.15, 36.85], [2.64, 4.83, 36.36], [-1.55, 9.11, 36.17], [-7.92, 7.19, 35.99], [-1.15, 5.92, 35.8], [0.53, 4.17, 35.27], [-3.59, 8.38, 35.3], [2.83, 4.7, 33.87], [-1.25, 8.79, 33.82], [-6.46, 8.5, 33.35], [0.33, 7.19, 33.13], [-3.3, 8.07, 32.94], [0.75, 4.01, 32.75], [-8.54, 7.81, 32.15], [-1.7, 6.47, 32.24], [-9.06, 5.6, 30.85], [0.63, 6.89, 30.76], [-7.36, 3.75, 30.18], [2.23, 5.32, 30.06], [-1.38, 6.14, 29.9], [-8.35, 7.71, 29.69], [-4.08, 8.69, 29.34], [0.2, 4.58, 29.24], [-1.0, 3.0, 48.37], [-5.23, 7.24, 48.96], [0.63, 1.32, 48.57], [-3.67, 5.68, 48.2], [-7.26, 6.52, 48.16], [-3.28, 2.5, 48.09], [4.06, 6.19, 47.37], [-5.7, 4.94, 47.4], [0.77, 1.22, 46.07], [-3.36, 5.36, 45.93], [-5.79, 7.81, 45.48], [-1.76, 3.75, 45.26], [-5.4, 4.63, 45.03], [4.14, 6.12, 44.9], [-5.16, 9.93, 44.38], [-3.8, 3.03, 44.4], [-5.57, 7.64, 42.97], [-1.45, 3.43, 42.93], [-3.89, 5.89, 42.44], [0.14, 1.84, 42.24], [-3.49, 2.69, 42.06], [-4.94, 9.76, 41.88], [-6.0, 5.23, 41.35], [-1.9, 1.1, 41.38], [-3.68, 5.72, 39.93], [0.44, 1.51, 39.89], [-2.0, 3.97, 39.4], [-6.19, 8.25, 39.21], [3.89, 6.33, 39.03], [-5.78, 5.06, 38.84], [-4.1, 3.31, 38.31], [-5.48, 10.3, 38.34], [-1.79, 3.8, 36.89], [-5.88, 7.93, 36.85], [-0.1, 2.05, 36.36], [-4.29, 6.33, 36.17], [-5.18, 9.97, 35.99], [-3.89, 3.14, 35.8], [-2.21, 1.39, 35.27], [-6.33, 5.6, 35.3], [0.1, 1.91, 33.87], [-3.99, 6.01, 33.83], [-9.19, 5.72, 33.34], [-2.39, 4.42, 33.12], [-6.04, 5.29, 32.96], [-1.99, 1.24, 32.75], [-5.81, 10.6, 32.18], [-4.44, 3.68, 32.27], [-6.29, 8.38, 30.86], [-2.1, 4.12, 30.75], [-4.55, 6.56, 30.34], [-0.52, 2.53, 30.0], [-4.13, 3.37, 29.96], [-5.64, 10.48, 29.72], [-6.75, 5.98, 29.73], [-2.54, 1.79, 29.25]], "largest_force_eV_per_A": 0.017}, "notes_on_the_results": {"warnings": ["The slab of LaCuOSe carries a field, by which its levels are put 0.20 eV higher at the interface than in its middle. The values are less sure for that.", "In the slab of LaCuOSe, the elements' potentials have shifted from the bulk's by amounts that differ by 0.36 eV, and their mean places its edges."]}, "run_times": ["structure search with the learned potential PET-MAD and D3 (220 atoms): 310 s on 16 vCPUs (Intel Xeon).", "r²SCAN+rVV10 potentials and edges of a bulk crystal in our DFT code, 2 runs (8 to 12 atoms): 5 s each on 16 vCPUs (AMD EPYC).", "HSE06 band edges of a bulk crystal in our DFT code, 2 runs (8 to 12 atoms): 8 to 14 s each on 16 vCPUs (AMD EPYC, Intel Xeon).", "r²SCAN+rVV10 relaxation of a slab in our DFT code, 3 runs (108 to 220 atoms): 64 to 1,195 s each on 16 vCPUs (AMD EPYC, Intel Xeon).", "r²SCAN+rVV10 single point of a slab in our DFT code (220 atoms): 795 s on 60 vCPUs (Intel Xeon).", "r²SCAN+rVV10 single point of a slab in our DFT code, 2 runs (108 to 112 atoms): 80 to 175 s each on 16 vCPUs (Intel Xeon).", "r²SCAN+rVV10 single point of a slab in our DFT code, with no result as it stopped with an error, 2 runs: 904 to 930 s each on 16 vCPUs (Intel Xeon)."]}